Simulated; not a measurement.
{"series": "Single impacts of Ar on Mo(110), with half a layer of O in threefold hollows (2×1), along the normal, aimed at a point 0.1 Å from the highest Mo atom", "what_changes": "the impact's energy", "about": "These values are gathered from the members' own records, and the series may have further members that aren't given here. A pair of members is compared in the methods that have both. The methods disagree on it if two put it in opposite orders, each by more than any stated margin, and it's otherwise too close to tell if one is within that margin. Signs are counted likewise. A percentage is null where the mean size is within the margin. Agreement between methods doesn't show that they're right.", "quantities": [{"quantity": "the share of its energy that the projectile takes away, in %", "methods_and_checks": ["Each value is from one trajectory of a neutral atom into a slab at rest, by Born–Oppenheimer dynamics in VASP in the functional that is named. It hasn't been checked against measurements. The periodic cells are small, which can change what leaves and the damage. Such cells were tested against much larger ones with Ar, on a learned potential. Where either cell lost an atom off its top, both lost as many in about 70%. The counts of broken bonds differed by 28% of their mean. Bonds are judged by distance."], "members": [{"member": "15 eV", "note": "In r²SCAN: The Ar is reflected, and keeps 5.52 eV (36.8% of its energy). Nothing else leaves within 334 fs. No bond is left broken or new.", "r²SCAN": 36.8}, {"member": "25 eV", "note": "In r²SCAN: The Ar is reflected, and keeps 8.24 eV (32.9% of its energy). Nothing else leaves within 338 fs. No bond is left broken or new.", "r²SCAN": 32.9}, {"member": "35 eV", "note": "In r²SCAN: The Ar is reflected, and keeps 10.70 eV (30.6% of its energy). Nothing else leaves within 399 fs. Once relaxed, atoms of the slab that have moved by over 1 Å: 1 O (it began 1.1 Å above the host's top). The furthest move is 2.53 Å. Bonds between its remaining atoms that are broken: 2 Mo–O. New ones: 2 Mo–O (2.05 to 2.06 Å).", "r²SCAN": 30.6}, {"member": "50 eV", "note": "In r²SCAN: The Ar is reflected, and keeps 14.31 eV (28.6% of its energy). Nothing else leaves within 457 fs. Once relaxed, atoms of the slab that have moved by over 1 Å: 2 O (the deepest began 1.1 Å above the host's top). The furthest move is 2.60 Å. Bonds between its remaining atoms that are broken: 4 Mo–O. New ones: 4 Mo–O (2.03 to 2.06 Å).", "r²SCAN": 28.6}]}, {"quantity": "the projectile's greatest depth beneath the host's highest atom, in Å", "methods_and_checks": ["Each value is from one trajectory of a neutral atom into a slab at rest, by Born–Oppenheimer dynamics in VASP in the functional that is named. It hasn't been checked against measurements."], "members": [{"member": "15 eV", "r²SCAN": -1.61}, {"member": "25 eV", "r²SCAN": -1.45}, {"member": "35 eV", "r²SCAN": -1.34}, {"member": "50 eV", "r²SCAN": -1.23}]}, {"quantity": "the greatest kinetic energy of any of the slab's atoms, in eV", "methods_and_checks": ["Each value is from one trajectory of a neutral atom into a slab at rest, by Born–Oppenheimer dynamics in VASP in the functional that is named. It hasn't been checked against measurements."], "members": [{"member": "15 eV", "r²SCAN": 5.55}, {"member": "25 eV", "r²SCAN": 11.76}, {"member": "35 eV", "r²SCAN": 18.48}, {"member": "50 eV", "r²SCAN": 29.49}]}, {"quantity": "the potential energy at the step with the greatest force on the projectile, in eV", "methods_and_checks": ["Single points in VASP on structures from one r²SCAN trajectory for each member, counted from the slab at rest and the projectile far away. All the methods share those structures, and what an impact leaves is partly chance, so their agreement doesn't make a jump between members a trend. No such energy has been checked against a measurement."], "members": [{"member": "15 eV", "r²SCAN": 10.47, "r²SCAN+rVV10": 10.25, "PBEsol": 9.72, "RPBE": 11.2}, {"member": "25 eV", "r²SCAN": 17.37, "r²SCAN+rVV10": 17.15, "PBEsol": 16.37, "RPBE": 18.05}, {"member": "35 eV", "r²SCAN": 24.15, "r²SCAN+rVV10": 23.93, "PBEsol": 22.97, "RPBE": 24.77}, {"member": "50 eV", "r²SCAN": 34.9, "r²SCAN+rVV10": 34.68, "PBEsol": 33.52, "RPBE": 35.48}], "agreement": {"margin": 0.2, "all methods": {"on_each_member's_sign": {"agree": 4, "disagree": 0}, "on_each_pair's_order": {"agree": 6, "disagree": 0}}, "r²SCAN+rVV10 against r²SCAN": {"on_each_member's_sign": {"agree": 4, "disagree": 0}, "on_each_pair's_order": {"agree": 6, "disagree": 0}, "mean_difference": -0.22, "mean_absolute_difference_as_percent_of_the_mean_size": 1.0, "mean_absolute_difference_in_changes_between_members_as_percent_of_their_mean_size": 0.0}, "PBEsol against r²SCAN": {"on_each_member's_sign": {"agree": 4, "disagree": 0}, "on_each_pair's_order": {"agree": 6, "disagree": 0}, "mean_difference": -1.08, "mean_absolute_difference_as_percent_of_the_mean_size": 5.0, "mean_absolute_difference_in_changes_between_members_as_percent_of_their_mean_size": 2.6}, "RPBE against r²SCAN": {"on_each_member's_sign": {"agree": 4, "disagree": 0}, "on_each_pair's_order": {"agree": 6, "disagree": 0}, "mean_difference": 0.652, "mean_absolute_difference_as_percent_of_the_mean_size": 3.0, "mean_absolute_difference_in_changes_between_members_as_percent_of_their_mean_size": 0.6}}}, {"quantity": "the lasting energy of the relaxed slab and of all that left it, in eV", "methods_and_checks": ["Single points in VASP on structures from one r²SCAN trajectory for each member, counted from the slab at rest and the projectile far away. All the methods share those structures, and what an impact leaves is partly chance, so their agreement doesn't make a jump between members a trend. No such energy has been checked against a measurement. The periodic cells are small, which can change what leaves and the damage. Such cells were tested against much larger ones with Ar, on a learned potential. Where either cell lost an atom off its top, both lost as many in about 70%. The counts of broken bonds differed by 28% of their mean. Bonds are judged by distance."], "members": [{"member": "15 eV", "note": "No bond is left broken or new."}, {"member": "25 eV", "note": "No bond is left broken or new."}, {"member": "35 eV", "note": "One k-point couples the damage to its periodic images, so each method's value includes +0.17 eV, by which a shifted 2×2 mesh changes r²SCAN's on the same structures.", "r²SCAN": 0.43, "r²SCAN+rVV10": 0.43, "PBEsol": 0.35, "RPBE": 0.36}, {"member": "50 eV", "note": "One k-point couples the damage to its periodic images, so each method's value includes +0.19 eV, by which a shifted 2×2 mesh changes r²SCAN's on the same structures.", "r²SCAN": 0.91, "r²SCAN+rVV10": 0.9, "PBEsol": 0.72, "RPBE": 0.81}], "agreement": {"margin": 0.3, "all methods": {"on_each_member's_sign": {"agree": 2, "disagree": 0}, "on_each_pair's_order": {"agree": 1, "disagree": 0}}, "r²SCAN+rVV10 against r²SCAN": {"on_each_member's_sign": {"agree": 2, "disagree": 0}, "on_each_pair's_order": {"agree": 1, "disagree": 0}, "mean_difference": -0.005, "mean_absolute_difference_as_percent_of_the_mean_size": 0.7, "mean_absolute_difference_in_changes_between_members_as_percent_of_their_mean_size": 2.1}, "PBEsol against r²SCAN": {"on_each_member's_sign": {"agree": 2, "disagree": 0}, "on_each_pair's_order": {"agree": 1, "disagree": 0}, "mean_difference": -0.135, "mean_absolute_difference_as_percent_of_the_mean_size": 20.1, "mean_absolute_difference_in_changes_between_members_as_percent_of_their_mean_size": 22.9}, "RPBE against r²SCAN": {"on_each_member's_sign": {"agree": 2, "disagree": 0}, "on_each_pair's_order": {"agree": 1, "disagree": 0}, "mean_difference": -0.085, "mean_absolute_difference_as_percent_of_the_mean_size": 12.7, "mean_absolute_difference_in_changes_between_members_as_percent_of_their_mean_size": 6.2}}}]}